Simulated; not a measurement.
{"formula": "BaSc4Zn5", "space_group": "P4/mmm", "property": "Bader charges", "method": {"name": "r²SCAN, with Bader's analysis of the density", "program": "our DFT code", "known_error": "In our tests on over 100 crystals, our DFT code's and VASP's mean charges of an element differed by 0.01 e in the median, and by about 0.3 e at most, in perchlorates, where our DFT code's match a calculation with all the electrons."}, "notes": ["Sites are numbered by element in the order of the structure's list, and are given only where an element's atoms differ by 0.05 e or more.", "A Bader charge is not an oxidation state: in a salt it's usually smaller, and in an alloy it also counts how the atoms share the space.", "Our own script averages the atoms' charges, and gives any maximum of the density on a bond between two like atoms of a non-metal or metalloid to those atoms.", "Electrons between the atoms, as in an electride, count as an atom's unless the density has a maximum there."], "structure": {"cell": {"a": 3.42, "c": 17.635}, "sites": [["Ba", "1a", 0, 0, 0], ["Sc", "2g", 0, 0, 0.2234], ["Sc", "2g", 0, 0, 0.408], ["Zn", "1d", 0.5, 0.5, 0.5], ["Zn", "2h", 0.5, 0.5, 0.1407], ["Zn", "2h", 0.5, 0.5, 0.3149]], "relaxed_in": "r²SCAN", "starting_structure": "a guess, made by putting other elements into a structure that a learned potential had relaxed, and scaling its cell"}, "values": {"mean_charges_e": {"Ba": 0.9, "Sc": 1.44, "Zn": -1.34}, "charges_of_unlike_sites_e": {"Zn1": -1.45, "Zn2": -1.23, "Zn3": -1.39}, "mean_basin_volumes_Å3": {"Ba": 27.4, "Sc": 12.6, "Zn": 25.7}}, "ground_state": {"method": "r²SCAN", "program": "our DFT code", "energy_above_hull_meV_per_atom": 55, "magnetic_order": "none"}, "run_times": {"this_property": ["Our DFT code, r²SCAN single point with Bader charges (10 atoms, 400 k-points): 38 s on 4 vCPUs (AMD EPYC)."]}}